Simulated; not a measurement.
{"material": "P-6m2 NbN(10-10) on Pnma YAlO₃(100)", "family": "metals on semiconductors and insulators", "design": {"substrate": "YAlO3", "film": "NbN P-6m2", "fit": 1}, "method": "One abrupt interface between two stoichiometric slabs in vacuum, at 0 K, with the film strained to the substrate. Indices are on the axes of each space group's standard setting. Each crystal was relaxed beforehand in r²SCAN+rVV10 in VASP. The learned potential PET-MAD ranked its faces and endings, and with D3 chose the arrangement, and but for magnetic metals and some other magnets set the film's thinning and inner displacements and each slab's far face, which DFT holds as they are. r²SCAN+rVV10 in our DFT code (PAW, 480 eV, dipole correction) relaxed up to 6 Å on each side of the interface, and the same atoms of each slab alone, for up to three pairs of endings. The values are those of the pair with the highest work of separation less the cost of its two cuts, which is the potential's less what the bare slabs gain in DFT. Band edges are those of the unstrained bulk crystals in HSE06, plus any spin–orbit shift from r²SCAN in VASP, lined up by the atoms' potentials in each slab's middle, and followed to the interface along any field there.", "check_against_measurements": {"summary": "The barriers were compared with published measurements on 249 pairs, whatever face was measured and with a pair's two barriers related by its measured gap, and were 0.45 eV off for electrons and 0.53 for holes (root mean square), with the largest misses on wide gaps. Their differences between two substrates under one metal beat predicting none, though for electrons only narrowly without the gaps of over 5 eV, but those between two metals on one substrate didn't: they were 0.44 eV off against 0.38, though 70% of those measured at 0.2 eV or more had the right sign. The works were compared with those of 62 pairs, mostly from liquid drops on ceramics or glass and then raised by 28% (the median by which the solid metals' calculated surface energies exceed their liquids' measured surface tensions), and were 0.76 J/m² too high on average, most of all on nitrides, SiC and diamond, and their differences were worse than predicting none (1.04 against 0.54 J/m²). The dipole is unchecked. Where two metals' barriers were calculated to differ by 0.65 eV or more, the measured difference was typically a third of that, so a ranking of metals is the calculation's, and may not hold in real contacts. The 25 electron barriers that were calculated at 0.6 eV or less, with 1.5 eV or more for holes, were 0.5 eV too low on average. About a fifth of the library was added after this comparison: most of its magnets, ordered alloys and semimetals, every crystal of over 24 atoms, and those with Pr, Nd or a noble gas. Eleven electron barriers with those metals, seven of them Cr's, were then 0.77 eV off, or 0.43 without Cr on BN, which was 2.2 eV too low. Three more were stopped unfinished.", "properties": {"electron barrier": {"bar": "missed, with an error in a change of substrate of 0.63 eV, against a bar of 0.40 and 1.31 for predicting no change", "least_change_taken_as_resolved": "0.65 eV"}, "hole barrier": {"bar": "missed, with an error in a change of substrate of 0.80 eV, against a bar of 0.40 and 1.71 for predicting no change", "least_change_taken_as_resolved": "0.8 eV"}}, "failed": {"a barrier's change between two metals on one substrate": "an error of 0.44 eV, against a bar of 0.40 and 0.38 for predicting no change", "work of separation": "an error in a change of 1.04 J/m², against a bar of 0.45 and 0.54 for predicting no change"}}, "warnings": ["Nothing tests how far the two crystals would react in time, or whether this interface could be grown. Other faces, endings or oxygen contents can give very different values."], "caution": "Some of these results are doubtful; see the notes after them.", "substrate": {"formula": "YAlO3", "space_group": "Pnma", "lattice_lengths_A": [5.308, 7.359, 5.168], "face": "(100)", "cells_in_the_ending": 1, "outer_planes_before_relaxing": "O₂, YAl₂O at 1.0 Å, YO at 1.3 Å, O₂ at 2.2 Å", "on_the_relaxed_bare_face": "each element's outermost atom lies at a depth of 0.0 Å for O, 0.6 Å for Y and 1.0 Å for Al", "hse06_gap_eV": 7.36, "r2scan_rvv10_gap_without_spin_orbit_coupling_eV": 6.24, "spin_orbit_coupling_included": true, "bare_ionisation_energy_eV": 7.95, "bare_electron_affinity_eV": 0.59}, "film": {"formula": "NbN", "space_group": "P-6m2", "lattice_lengths_A": [2.948, 2.948, 2.873], "face": "(10-10)", "cells_in_the_ending": 1, "outer_planes_before_relaxing": "N, Nb at 0.9 Å, N at 2.6 Å", "on_the_relaxed_bare_face": "each element's outermost atom lies at a depth of 0.0 Å for N and 0.6 Å for Nb", "note": "The lattice lengths are the unstrained crystal's, and the bare levels the strained film's.", "bare_work_function_eV": 5.55}, "fit": "9 cells of NbN(10-10) on 2 of YAlO₃(100), with [1-219] along [01-1], in 76.1 Å² and 230 atoms; the film is strained by +1.7% and −1.9% in the plane and +0.0% along its normal", "values": {"electron_barrier_eV": 4.07, "hole_barrier_eV": 3.28, "work_of_separation_J_per_m2": 1.28, "shortest_distance_across_A": 2.08, "interface_dipole_eV": 0.89}, "standard_errors": {}, "definitions": {"electron_barrier_eV": "The substrate's conduction edge less the Fermi level.", "hole_barrier_eV": "The Fermi level less the substrate's valence edge.", "work_of_separation_J_per_m2": "The energy to part the interface into two relaxed slabs, with the film still strained.", "shortest_distance_across_A": "The shortest distance between an atom of the substrate and one of the film.", "interface_dipole_eV": "How far joining raises the film's levels against the substrate's, from where a common vacuum level puts them."}, "search": ["the learned potential PET-MAD, with D3's dispersion, relaxed 32 placings, and has a work of separation of 1.42 J/m² for this one", "YAlO₃ ends, before relaxing and in one cell of its face, in O₂, YAl₂O at 1.0 Å, YO at 1.3 Å, O₂ at 2.2 Å", "NbN ends, before relaxing and in one cell of its face, in N, Nb at 0.9 Å, N at 2.6 Å"], "other_endings": [], "bonding": "shortest distance across 2.08 Å (Nb–O, the film's atom first); contacts within 1.17 times their covalent radii and 0.7 Å of both atoms' shortest: Nb–O 6.6 per nm² at 2.08–2.58 Å, N–Al 1.3 per nm² at 2.23 Å, N–Y 6.6 per nm² at 2.36–2.86 Å", "structure": {"cell_A": [[5.168, 7.359, 0.0], [-5.168, 7.359, 0.0], [0.0, 0.0, 43.2]], "symbols": "O O Y O Al Al O Y O O O O Y O Al Al O Y O O O O Y O Al Al O Y O O O O Y O Al Al O Y O O O O Y O Al Al O Y O O O O Y O Al Al O Y O O O O Y O Al Al O Y O O O O Y O Al Al O Y O O O O Y O Al Al O Y O O O O Y O Al Al O Y O O O O Y O Al Al O Y O O O O Y O Al Al O Y O O O O Y O Al Al O Y O O O O Y O Al Al O Y O O Nb N Nb N Nb N Nb N Nb N Nb N Nb N Nb N Nb N Nb N Nb N Nb N Nb N Nb N Nb N Nb N Nb N Nb N Nb N Nb N Nb N Nb N Nb N Nb N Nb N Nb N Nb N Nb N Nb N Nb N Nb N Nb N Nb N Nb N Nb N Nb N Nb N Nb N Nb N Nb N Nb N Nb N Nb N Nb N Nb N", "substrate_atoms": 140, "positions_from_the_learned_potential_A": [[-1.65, 10.92, 6.54], [-1.65, 7.48, 6.54], [2.73, 5.52, 7.19], [0.43, 1.84, 7.26], [5.05, 7.45, 7.54], [-0.12, 3.59, 7.54], [-0.22, 12.88, 7.46], [-2.55, 9.2, 7.62], [1.5, 3.98, 8.5], [1.5, 7.06, 8.5], [-1.04, 10.73, 9.09], [-1.04, 7.66, 9.1], [0.12, 5.52, 9.81], [-3.02, 9.2, 9.98], [-2.59, 7.38, 10.09], [-2.59, 11.02, 10.1], [3.01, 5.52, 10.18], [-0.05, 9.2, 10.42], [1.08, 4.01, 11.22], [1.08, 7.03, 11.22], [-1.52, 10.72, 11.68], [-1.52, 7.68, 11.68], [2.52, 5.52, 12.5], [0.43, 1.84, 12.66], [0.0, 0.0, 12.78], [0.0, 3.68, 12.78], [-0.43, 12.88, 12.89], [-2.52, 9.2, 13.05], [1.52, 4.0, 13.87], [1.52, 7.04, 13.87], [-1.07, 10.72, 14.33], [-1.07, 7.68, 14.33], [0.06, 5.52, 15.15], [-3.01, 9.2, 15.32], [-2.58, 7.36, 15.43], [2.58, 3.68, 15.43], [3.01, 5.52, 15.54], [-0.06, 9.2, 15.71], [1.07, 4.0, 16.53], [1.07, 7.04, 16.53], [-1.52, 10.72, 16.99], [-1.52, 7.68, 16.99], [2.52, 5.52, 17.81], [0.43, 1.84, 17.97], [0.0, 0.0, 18.08], [0.0, 3.68, 18.08], [-0.43, 12.88, 18.19], [-2.52, 9.2, 18.36], [1.54, 4.01, 19.15], [1.52, 7.04, 19.15], [-1.07, 10.73, 19.63], [-1.08, 7.68, 19.62], [-0.0, 5.52, 20.46], [-2.97, 9.22, 20.68], [-2.6, 7.34, 20.75], [2.59, 3.74, 20.72], [3.06, 5.56, 20.85], [-0.1, 9.21, 21.02], [1.05, 4.0, 21.71], [1.06, 7.07, 21.76], [-1.43, 10.89, 22.31], [-1.51, 7.62, 22.21], [2.77, 5.62, 23.2], [0.43, 1.94, 23.34], [-4.96, 7.44, 23.54], [0.15, 3.77, 23.28], [-0.16, 12.94, 23.74], [-2.51, 9.3, 23.54], [1.86, 3.95, 24.17], [1.34, 6.92, 24.24], [-1.65, 3.56, 6.54], [3.52, 7.48, 6.54], [-2.44, 5.52, 7.19], [0.43, 9.2, 7.26], [-0.12, 7.45, 7.54], [-0.12, 10.95, 7.54], [-0.22, 5.52, 7.46], [2.62, 9.2, 7.62], [1.5, 11.33, 8.5], [-3.67, 7.06, 8.5], [-1.04, 3.37, 9.09], [4.13, 7.66, 9.1], [0.12, 12.88, 9.81], [2.15, 9.2, 9.98], [2.58, 7.38, 10.09], [2.58, 11.02, 10.1], [-2.16, 5.52, 10.18], [-0.05, 1.84, 10.42], [1.08, 11.36, 11.22], [-4.09, 7.03, 11.22], [-1.52, 3.36, 11.68], [3.65, 7.68, 11.68], [-2.64, 5.52, 12.5], [0.43, 9.2, 12.66], [0.0, 7.36, 12.78], [-0.0, 11.04, 12.78], [-0.43, 5.52, 12.89], [2.64, 9.2, 13.05], [1.52, 11.36, 13.87], [-3.65, 7.04, 13.87], [-1.07, 3.36, 14.33], [4.1, 7.68, 14.33], [0.06, 12.88, 15.15], [2.15, 9.2, 15.32], [2.58, 7.36, 15.43], [2.58, 11.04, 15.43], [-2.15, 5.52, 15.54], [-0.06, 1.84, 15.71], [1.07, 11.36, 16.53], [-4.1, 7.04, 16.53], [-1.52, 3.36, 16.99], [3.65, 7.68, 16.99], [-2.64, 5.52, 17.81], [0.43, 9.2, 17.97], [0.0, 7.36, 18.08], [-0.0, 11.04, 18.08], [-0.43, 5.52, 18.19], [2.64, 9.2, 18.36], [1.52, 11.33, 19.17], [-3.65, 7.04, 19.17], [-1.07, 3.34, 19.64], [4.1, 7.69, 19.66], [0.11, 12.86, 20.46], [2.16, 9.17, 20.67], [2.56, 7.33, 20.69], [2.6, 11.01, 20.78], [-2.22, 5.48, 20.84], [-0.08, 1.82, 21.08], [1.05, 11.31, 21.83], [-4.14, 7.07, 21.81], [-1.5, 3.26, 22.32], [3.73, 7.65, 22.53], [-2.75, 5.43, 23.22], [0.08, 9.12, 23.34], [-0.09, 7.16, 23.25], [0.03, 11.07, 23.48], [-0.58, 5.41, 23.4], [2.36, 9.07, 23.6], [1.65, 10.96, 24.24], [-3.24, 7.32, 24.21], [-3.03, 7.39, 36.66], [0.12, 0.44, 35.83], [-3.9, 8.61, 34.14], [-0.74, 1.66, 33.28], [-3.04, 7.38, 31.58], [0.12, 0.43, 30.73], [-3.89, 8.6, 29.02], [-0.72, 1.66, 28.2], [0.41, 2.46, 26.47], [0.02, 0.42, 25.71], [-1.31, 4.94, 36.66], [-3.32, 5.34, 35.83], [-2.17, 6.16, 34.14], [-4.19, 6.56, 33.28], [-1.31, 4.93, 31.58], [-3.32, 5.34, 30.73], [-2.18, 6.16, 29.03], [-4.19, 6.56, 28.14], [-3.04, 7.37, 26.32], [-3.25, 5.37, 25.83], [0.41, 2.48, 36.66], [-1.6, 2.89, 35.83], [-0.45, 3.7, 34.14], [-2.46, 4.11, 33.28], [0.41, 2.48, 31.58], [-1.6, 2.89, 30.73], [-0.45, 3.71, 29.03], [-2.46, 4.11, 28.18], [-1.31, 4.98, 26.51], [-1.53, 2.84, 25.76], [-0.16, 13.11, 36.66], [2.99, 6.16, 35.83], [4.14, 6.97, 34.14], [2.13, 7.38, 33.28], [-0.16, 13.11, 31.58], [3.0, 6.16, 30.73], [4.15, 6.95, 29.01], [2.13, 7.36, 28.19], [3.3, 8.18, 26.55], [3.05, 6.13, 25.78], [1.56, 10.66, 36.66], [-0.45, 11.07, 35.83], [0.7, 11.88, 34.14], [-1.31, 12.29, 33.28], [1.56, 10.65, 31.58], [-0.45, 11.06, 30.73], [0.7, 11.89, 28.99], [-1.3, 12.27, 28.14], [-0.16, 13.07, 26.35], [-0.52, 10.99, 25.6], [3.29, 8.21, 36.66], [1.27, 8.61, 35.83], [2.42, 9.43, 34.14], [0.41, 9.84, 33.28], [3.28, 8.2, 31.58], [1.27, 8.61, 30.73], [2.42, 9.42, 29.03], [0.41, 9.85, 28.19], [1.59, 10.69, 26.35], [1.36, 8.7, 25.9], [-0.73, 9.02, 36.66], [-2.75, 9.43, 35.83], [-1.6, 10.25, 34.14], [1.56, 3.29, 33.28], [-0.74, 9.02, 31.58], [-2.75, 9.43, 30.73], [-1.59, 10.24, 29.02], [1.57, 3.28, 28.19], [2.65, 4.11, 26.34], [-2.72, 9.39, 25.84], [0.99, 6.57, 36.66], [-1.03, 6.98, 35.83], [0.12, 7.79, 34.14], [-1.89, 8.2, 33.28], [0.98, 6.57, 31.58], [-1.02, 6.97, 30.73], [0.13, 7.8, 29.02], [-1.88, 8.2, 28.19], [-0.71, 9.02, 26.49], [-0.98, 7.04, 25.74], [2.71, 4.12, 36.66], [0.7, 4.52, 35.83], [1.85, 5.34, 34.14], [-0.17, 5.75, 33.28], [2.71, 4.11, 31.58], [0.7, 4.52, 30.73], [1.85, 5.33, 29.0], [-0.19, 5.78, 28.23], [1.01, 6.6, 26.27], [0.6, 4.54, 26.03]], "relaxed_positions_A": [[-1.65, 10.92, 6.54], [-1.65, 7.48, 6.54], [2.73, 5.52, 7.19], [0.43, 1.84, 7.26], [5.05, 7.45, 7.54], [-0.12, 3.59, 7.54], [-0.22, 12.88, 7.46], [-2.55, 9.2, 7.62], [1.5, 3.98, 8.5], [1.5, 7.06, 8.5], [-1.04, 10.73, 9.09], [-1.04, 7.66, 9.1], [0.12, 5.52, 9.81], [-3.02, 9.2, 9.98], [-2.59, 7.38, 10.09], [-2.59, 11.02, 10.1], [3.01, 5.52, 10.18], [-0.05, 9.2, 10.42], [1.08, 4.01, 11.22], [1.08, 7.03, 11.22], [-1.52, 10.72, 11.68], [-1.52, 7.68, 11.68], [2.52, 5.52, 12.5], [0.43, 1.84, 12.66], [0.0, 0.0, 12.78], [0.0, 3.68, 12.78], [-0.43, 12.88, 12.89], [-2.52, 9.2, 13.05], [1.52, 4.0, 13.87], [1.52, 7.04, 13.87], [-1.07, 10.72, 14.33], [-1.07, 7.68, 14.33], [0.06, 5.52, 15.15], [-3.01, 9.2, 15.32], [-2.58, 7.36, 15.43], [2.58, 3.68, 15.43], [3.01, 5.52, 15.54], [-0.06, 9.2, 15.71], [1.07, 4.0, 16.53], [1.07, 7.04, 16.53], [-1.52, 10.72, 16.99], [-1.52, 7.68, 16.99], [2.52, 5.52, 17.81], [0.43, 1.84, 17.97], [0.0, 0.0, 18.08], [0.0, 3.68, 18.08], [-0.43, 12.88, 18.19], [-2.52, 9.2, 18.36], [1.53, 4.01, 19.16], [1.52, 7.04, 19.15], [-1.07, 10.73, 19.64], [-1.08, 7.68, 19.62], [-0.01, 5.52, 20.44], [-2.97, 9.23, 20.7], [-2.6, 7.34, 20.75], [2.59, 3.74, 20.72], [3.06, 5.56, 20.85], [-0.11, 9.22, 21.03], [1.05, 4.01, 21.71], [1.06, 7.06, 21.76], [-1.43, 10.9, 22.34], [-1.5, 7.61, 22.21], [2.77, 5.61, 23.21], [0.42, 1.94, 23.36], [-4.95, 7.44, 23.56], [0.14, 3.78, 23.26], [-0.14, 12.95, 23.81], [-2.52, 9.31, 23.53], [1.81, 3.94, 24.19], [1.34, 6.92, 24.25], [-1.65, 3.56, 6.54], [3.52, 7.48, 6.54], [-2.44, 5.52, 7.19], [0.43, 9.2, 7.26], [-0.12, 7.45, 7.54], [-0.12, 10.95, 7.54], [-0.22, 5.52, 7.46], [2.62, 9.2, 7.62], [1.5, 11.33, 8.5], [-3.67, 7.06, 8.5], [-1.04, 3.37, 9.09], [4.13, 7.66, 9.1], [0.12, 12.88, 9.81], [2.15, 9.2, 9.98], [2.58, 7.38, 10.09], [2.58, 11.02, 10.1], [-2.16, 5.52, 10.18], [-0.05, 1.84, 10.42], [1.08, 11.36, 11.22], [-4.09, 7.03, 11.22], [-1.52, 3.36, 11.68], [3.65, 7.68, 11.68], [-2.64, 5.52, 12.5], [0.43, 9.2, 12.66], [0.0, 7.36, 12.78], [0.0, 11.04, 12.78], [-0.43, 5.52, 12.89], [2.64, 9.2, 13.05], [1.52, 11.36, 13.87], [-3.65, 7.04, 13.87], [-1.07, 3.36, 14.33], [4.1, 7.68, 14.33], [0.06, 12.88, 15.15], [2.15, 9.2, 15.32], [2.58, 7.36, 15.43], [2.58, 11.04, 15.43], [-2.15, 5.52, 15.54], [-0.06, 1.84, 15.71], [1.07, 11.36, 16.53], [-4.1, 7.04, 16.53], [-1.52, 3.36, 16.99], [3.65, 7.68, 16.99], [-2.64, 5.52, 17.81], [0.43, 9.2, 17.97], [0.0, 7.36, 18.08], [0.0, 11.04, 18.08], [-0.43, 5.52, 18.19], [2.64, 9.2, 18.36], [1.52, 11.33, 19.18], [-3.65, 7.05, 19.18], [-1.07, 3.34, 19.65], [4.09, 7.69, 19.67], [0.11, 12.86, 20.45], [2.16, 9.16, 20.7], [2.56, 7.32, 20.69], [2.6, 11.01, 20.78], [-2.21, 5.48, 20.84], [-0.08, 1.81, 21.08], [1.05, 11.3, 21.84], [-4.14, 7.07, 21.82], [-1.5, 3.26, 22.32], [3.74, 7.64, 22.55], [-2.76, 5.43, 23.22], [0.08, 9.11, 23.38], [-0.07, 7.15, 23.22], [0.05, 11.06, 23.51], [-0.59, 5.41, 23.46], [2.36, 9.06, 23.6], [1.67, 10.96, 24.26], [-3.22, 7.34, 24.23], [-3.01, 7.4, 36.71], [0.15, 0.45, 35.88], [-3.87, 8.62, 34.19], [-0.72, 1.67, 33.33], [-3.01, 7.39, 31.62], [0.15, 0.44, 30.78], [-3.86, 8.61, 29.06], [-0.7, 1.67, 28.25], [0.43, 2.49, 26.52], [0.03, 0.43, 25.77], [-1.28, 4.95, 36.71], [-3.3, 5.35, 35.88], [-2.15, 6.17, 34.19], [-4.16, 6.58, 33.33], [-1.29, 4.94, 31.62], [-3.3, 5.35, 30.78], [-2.16, 6.18, 29.08], [-4.17, 6.58, 28.17], [-3.02, 7.39, 26.35], [-3.21, 5.39, 25.9], [0.44, 2.49, 36.71], [-1.57, 2.9, 35.88], [-0.43, 3.71, 34.19], [-2.44, 4.12, 33.33], [0.44, 2.49, 31.62], [-1.57, 2.9, 30.78], [-0.43, 3.72, 29.09], [-2.44, 4.13, 28.23], [-1.27, 4.99, 26.56], [-1.51, 2.87, 25.86], [-0.13, 13.12, 36.71], [3.02, 6.17, 35.88], [4.17, 6.98, 34.19], [2.16, 7.39, 33.33], [-0.14, 13.12, 31.62], [3.02, 6.17, 30.78], [4.18, 6.96, 29.07], [2.17, 7.38, 28.25], [3.33, 8.2, 26.6], [3.07, 6.15, 25.87], [1.59, 10.67, 36.71], [-0.43, 11.08, 35.88], [0.72, 11.89, 34.19], [-1.29, 12.3, 33.33], [1.58, 10.66, 31.62], [-0.42, 11.07, 30.78], [0.72, 11.9, 29.04], [-1.28, 12.28, 28.18], [-0.14, 13.09, 26.38], [-0.49, 11.02, 25.68], [3.31, 8.22, 36.71], [1.3, 8.62, 35.88], [2.44, 9.44, 34.19], [0.43, 9.85, 33.33], [3.31, 8.21, 31.62], [1.3, 8.62, 30.78], [2.44, 9.44, 29.08], [0.44, 9.87, 28.22], [1.6, 10.72, 26.38], [1.41, 8.72, 25.94], [-0.71, 9.03, 36.71], [-2.72, 9.44, 35.88], [-1.57, 10.26, 34.19], [1.58, 3.3, 33.33], [-0.71, 9.03, 31.62], [-2.72, 9.44, 30.78], [-1.57, 10.26, 29.06], [1.59, 3.29, 28.24], [2.7, 4.11, 26.41], [-2.68, 9.42, 25.89], [1.01, 6.58, 36.71], [-1.0, 6.99, 35.88], [0.15, 7.8, 34.19], [-1.86, 8.21, 33.33], [1.01, 6.58, 31.62], [-1.0, 6.98, 30.78], [0.15, 7.8, 29.07], [-1.85, 8.22, 28.25], [-0.68, 9.03, 26.54], [-0.97, 7.05, 25.88], [2.74, 4.13, 36.71], [0.72, 4.53, 35.88], [1.87, 5.35, 34.19], [-0.14, 5.76, 33.33], [2.73, 4.12, 31.62], [0.72, 4.53, 30.78], [1.87, 5.35, 29.06], [-0.18, 5.77, 28.31], [1.04, 6.63, 26.29], [0.67, 4.59, 26.14]], "largest_force_eV_per_A": 0.069}, "notes_on_the_results": {"known_limit": "Against measurements of liquid metals on crystals with a gap, this method's works of separation did worse than predicting no change. They are those of ideal, clean faces, and can be many times the measured ones, above all on diamond, SiC and nitrides. "}, "run_times": ["structure search with the learned potential PET-MAD and D3 (230 atoms): 414 s on 16 vCPUs (Intel Xeon).", "r²SCAN+rVV10 potentials and edges of a bulk crystal in our DFT code (20 atoms): 11 s on 16 vCPUs (AMD EPYC).", "HSE06 band edges of a bulk crystal in our DFT code (20 atoms): 8 s on 16 vCPUs (AMD EPYC).", "r²SCAN+rVV10 relaxation of a slab in our DFT code, 3 runs (90 to 230 atoms): 47 to 672 s each on 16 vCPUs (AMD EPYC).", "r²SCAN+rVV10 single point of a slab in our DFT code (230 atoms): 376 s on 60 vCPUs (Intel Xeon).", "r²SCAN+rVV10 single point of a slab in our DFT code, 2 runs (90 to 140 atoms): 57 to 121 s each on 16 vCPUs (AMD EPYC, Intel Xeon)."]}